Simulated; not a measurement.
{"formula": "V12IrPt3", "space_group": "Pmmm", "property": "Bader charges", "method": {"name": "r²SCAN, with Bader's analysis of the density", "program": "our DFT code", "known_error": "In our tests on over 100 crystals, our DFT code's and VASP's mean charges of an element differed by 0.01 e in the median, and by about 0.3 e at most, in perchlorates, where our DFT code's match a calculation with all the electrons."}, "notes": ["A Bader charge is not an oxidation state: in a salt it's usually smaller, and in an alloy it also counts how the atoms share the space.", "Our own script averages the atoms' charges, and gives any maximum of the density on a bond between two like atoms of a non-metal or metalloid to those atoms.", "Electrons between the atoms, as in an electride, count as an atom's unless the density has a maximum there.", "The values leave out spin–orbit coupling.", "The remaining notes are on the crystal's structure and ground state.", "r²SCAN can give a metal moments that are too large, or that the real one lacks, and can choose the wrong order."], "structure": {"cell": {"a": 4.782, "b": 4.779, "c": 9.563}, "sites": [["V", "2i", 0.252, 0, 0], ["V", "2j", 0.2493, 0, 0.5], ["V", "2r", 0, 0.5, 0.1238], ["V", "2r", 0, 0.5, 0.3739], ["V", "4v", 0.5, 0.2525, 0.2478], ["Ir", "1f", 0.5, 0.5, 0], ["Pt", "1h", 0.5, 0.5, 0.5], ["Pt", "2q", 0, 0, 0.249]], "relaxed_in": "r²SCAN", "starting_structure": "a guess, made by putting other elements into another crystal's structure, and relaxing or resizing it with learned potentials"}, "values": {"mean_charges_e": {"V": 0.78, "Ir": -2.43, "Pt": -2.31}, "mean_basin_volumes_Å3": {"V": 10.7, "Ir": 22.7, "Pt": 22.5}}, "ground_state": {"method": "r²SCAN", "program": "our DFT code", "energy_above_hull_meV_per_atom": 3, "magnetic_order": "antiferromagnetic"}, "run_times": {"this_property": ["Our DFT code, r²SCAN single point with Bader charges (16 atoms, 448 k-points, spin-polarised): 2.8 min on 16 vCPUs (AMD EPYC)."]}}